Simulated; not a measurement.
{"formula": "La3PdIn11", "space_group": "P4/mmm", "property": "orbital make-up of the electronic states", "method": {"name": "r²SCAN, with Löwdin's projections of the states", "program": "our DFT code", "known_error": "In our tests on 61 crystals, our DFT code and VASP agreed within 0.05 eV on a centre and 1 point on a share nine times in ten, but another choice of orbitals often changes a share by 10 to 60% of itself, and typically moves a centre by 0.1 eV, or by 0.3 for an early metal's d and 0.7 for a metal's p."}, "notes": ["Our DFT code projects the states on free atoms' orbitals, made orthogonal by Löwdin's method, and our own script averages over energy, so counts and shares are approximate.", "A shell's centre is the mean energy of the middle 80% of its filled states, over all its element's atoms, and its marks are the means around their 10% and 90% points. Its count includes its share of the bonds, so a formally empty shell has one too.", "Energies are from the Fermi level, and states are counted down to −12 eV, or −17 for La 5d, In 5s and In 5p. A shell may have gaps between its marks, so its centre is a mean and needn't be a level. Weight in a distant band can pull a mark far out, and the centre too.", "Densities of states are of both spins, and are converged to about 5%, except beside narrow peaks and in dips. Those at the Fermi level are averaged over about 0.1 eV, so beside a steep edge they take in its tail.", "The rest of the states lies in shells that aren't named, such as most elements' outer s, or in no orbital, as between the atoms. Most metals' empty p shells aren't projected on, so their neighbours' counts and shares take in part of that weight.", "The d shell of La is wide enough to take in part of the neighbours' states, so its weight in the filled states and at the Fermi level can be too high.", "The f shell of La is empty in the free atom, so its count is mixed in from other states, and its weight in the filled states and at the Fermi level depends much on the projection.", "These states are calculated without spin–orbit coupling, which would split In 5p."], "structure": {"cell": {"a": 4.767, "c": 17.118}, "sites": [["La", "1a", 0, 0, 0], ["La", "2g", 0, 0, 0.2774], ["Pd", "1b", 0, 0, 0.5], ["In", "1c", 0.5, 0.5, 0], ["In", "2h", 0.5, 0.5, 0.2797], ["In", "4i", 0, 0.5, 0.1381], ["In", "4i", 0, 0.5, 0.4128]], "relaxed_in": "r²SCAN", "starting_structure": "a guess, made by putting other elements into another crystal's structure, and relaxing or resizing it with learned potentials"}, "values": {"filled_shells": {"La 5d": {"electrons_per_atom": 2.5, "centre_eV": -2.2, "lower_mark_eV": -5.8, "upper_mark_eV": -0.4}, "La 4f": {"electrons_per_atom": 0.1, "centre_eV": -1.17, "lower_mark_eV": -3.9, "upper_mark_eV": -0.1}, "Pd 4d": {"electrons_per_atom": 9.3, "centre_eV": -3.55, "lower_mark_eV": -4.8, "upper_mark_eV": -2.3}, "In 5s": {"electrons_per_atom": 1.1, "centre_eV": -5.31, "lower_mark_eV": -7.8, "upper_mark_eV": -2.1}, "In 5p": {"electrons_per_atom": 1.8, "centre_eV": -2.73, "lower_mark_eV": -6.7, "upper_mark_eV": -0.6}}, "states_at_the_fermi_level_per_eV_per_atom": 0.44, "mean_states_per_eV_per_atom_in_ranges_from_the_fermi_level": {"−1.5 to 0 eV": 0.54, "−0.3 to 0 eV": 0.43, "0 to 0.3 eV": 0.43, "0 to 1.5 eV": 0.49}, "shares_at_the_fermi_level_percent": {"In 5p": 49, "La 5d": 24, "In 5s": 15, "La 4f": 6, "Pd 4d": 3, "the rest": 3}, "states_at_the_fermi_level_per_eV_per_atom_of_its_element": {"La 5d": 0.53, "La 4f": 0.14, "Pd 4d": 0.2, "In 5s": 0.089, "In 5p": 0.29}}, "ground_state": {"method": "r²SCAN", "program": "our DFT code", "energy_above_hull_meV_per_atom": 1, "magnetic_order": "none"}, "notes_on_the_results": {"notes": ["Within 1.5 eV of the Fermi level the density of states, per eV and atom and averaged over about 0.1 eV, is highest (0.81) at −1.35 eV. It stays above half of that from −2.12 to −0.53 eV, which reaches beyond those 1.5 eV. Within 1.5 eV of the Fermi level it is lowest (0.39) at −0.40 eV."]}, "run_times": {"this_property": ["Our DFT code, r²SCAN single point with density of states (15 atoms, 192 k-points, 784-point k-mesh for the density of states): 37 s on 16 vCPUs (AMD EPYC)."]}}